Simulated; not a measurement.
{"formula": "FrZnBi", "space_group": "P-6m2", "property": "plasma frequency and Fermi velocity", "method": {"name": "r²SCAN+rVV10", "program": "The DFT code and BoltzTraP2 26.3.1", "known_error": "In our tests on 28 metals, its plasma frequencies missed the measured ones by 13% in the median and were mostly too high, most of all in the magnets Fe and FeSn, at 1.7 and 2.6 times the measured."}, "notes": ["BoltzTraP2 interpolated the bands from 6380 irreducible k-points. The sums over the Fermi surface are at 300 K, without spin–orbit coupling. The plasma frequency is Drude's, unscreened. All electrons are taken to have one mean free path λ, which isn't calculated. Correlations that make electrons heavier are left out.", "The remaining notes are on the crystal's structure and ground state.", "Nearly all the compounds of Fr from which the hull is built are copies of like elements' compounds, so a missing competing phase is likelier than usual.", "The ground state's two gaps alone don't show whether spin–orbit coupling has inverted the bands."], "caution": "Some of these results are doubtful; see the notes after them.", "structure": {"cell": {"a": 4.688, "c": 6.176}, "sites": [["Fr", "1a", 0, 0, 0], ["Zn", "1d", "1/3", "2/3", 0.5], ["Bi", "1f", "2/3", "1/3", 0.5]], "relaxed_in": "r²SCAN+rVV10", "starting_structure": "a guess, made by putting other elements into another crystal's structure, with its cell estimated from like compounds, by learned potentials and a fit to DFT's volumes"}, "values": {"plasma_frequency_eV": 0.62, "rms_fermi_velocity_1e5_m_per_s": 6.17, "resistivity_times_mean_free_path_1e-16_ohm_m2": null, "lowest_plasma_frequency_eV": 0.06, "highest_plasma_frequency_eV": 0.76, "resistivity_times_mean_free_path_along_best_axis_1e-16_ohm_m2": 803, "resistivity_times_mean_free_path_along_worst_axis_1e-16_ohm_m2": null}, "ground_state": {"method": "r²SCAN+rVV10", "program": "dft", "energy_above_hull_meV_per_atom": 0, "magnetic_order": "none"}, "notes_on_the_results": {"notes": ["The plasma frequency is 0.76 eV in the ab plane and 0.06 along c, with a root mean square of 0.62. On their own k-mesh, these sums have 0.015 states per eV and atom at the Fermi level.", "The resistivity times λ is 803 × 10⁻¹⁶ Ω m² in the ab plane and 41000 along c, with a harmonic mean of 1200. A product of over 999 isn't given as a value, since it is only rough, and the k-mesh's noise can make it far too low.", "A plasma frequency under 0.2 eV may be mostly the k-mesh's noise.", "In this method it has few carriers, whose number rests on a slight overlap of the bands, so these figures are only rough.", "The remaining notes are on the crystal's structure and ground state.", "The ground state's bands, in r²SCAN+rVV10, touch or overlap only slightly, and that functional can close a real gap."]}, "run_times": {"this_property": ["r²SCAN+rVV10 single point with band energies, 8 runs (3 atoms, 567 k-points): from 26 s (bands at 70 k-points) to 70 s (bands at 320 k-points) on 4 vCPUs (Intel Xeon), summing to 7.1 min.", "r²SCAN+rVV10 single point with band energies, 4 runs (3 atoms, 567 k-points): from 19 s (bands at 880 k-points) to 1.9 min (bands at 3,190 k-points) on 16 vCPUs (Intel Xeon), summing to 4.4 min.", "BoltzTraP2, band interpolation and Boltzmann transport, 5 runs (3 atoms, 3 bands): from 6 s (70 irreducible k-points) to 41 s (2,352 irreducible k-points) on 4 vCPUs (Intel Xeon), summing to 69 s.", "BoltzTraP2, band interpolation and Boltzmann transport (3 atoms, 3 bands, 6,380 irreducible k-points): 3.0 min on 32 vCPUs (AMD EPYC).", "Together these used 3.3 vCPU-hours."]}}